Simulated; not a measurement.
{"formula": "NiVSe2", "space_group": "P2_1/c", "property": "Bader charges", "method": {"name": "r²SCAN+rVV10, with Bader's analysis of the density", "program": "our DFT code", "known_error": "In our tests on over 100 crystals, our DFT code's and VASP's mean charges of an element differed by 0.01 e in the median, and by about 0.3 e at most, in perchlorates, where our DFT code's match a calculation with all the electrons."}, "notes": ["Sites are numbered by element in the order of the structure's list, and are given only where an element's atoms differ by 0.05 e or more.", "A Bader charge is not an oxidation state: in a salt it's usually smaller, and in an alloy it also counts how the atoms share the space.", "Our own script averages the atoms' charges, and gives any maximum of the density on a bond between two like atoms of a non-metal or metalloid to those atoms.", "The remaining notes are on the crystal's structure and ground state.", "r²SCAN+rVV10 can choose the wrong magnetic order, or give one to a crystal that really has none."], "caution": "The crystal's structure or ground state is in some doubt; see the notes after the results.", "structure": {"cell": {"a": 7.479, "b": 5.879, "c": 7.534, "beta": 118.45}, "sites": [["Ni", "4e", 0.1297, 0.1431, 0.0596], ["V", "4e", 0.0295, 0.527, 0.8191], ["Se", "4e", 0.2102, 0.7436, 0.1413], ["Se", "4e", 0.3108, 0.2441, 0.3986]], "relaxed_in": "r²SCAN+rVV10", "starting_structure": "a guess, made by putting other elements into a known structure and scaling its cell"}, "values": {"mean_charges_e": {"Ni": 0.04, "V": 1.26, "Se": -0.65}, "charges_of_unlike_sites_e": {"Se1": -0.68, "Se2": -0.62}, "mean_basin_volumes_Å3": {"Ni": 11.6, "V": 10.1, "Se": 25.6}}, "ground_state": {"method": "r²SCAN+rVV10", "program": "our DFT code", "energy_above_hull_meV_per_atom": 97, "magnetic_order": "antiferromagnetic"}, "notes_on_the_results": {"notes": ["The remaining notes are on the crystal's structure and ground state.", "Calculated moments can open a gap as narrow as this crystal's in one that is really a metal, as r²SCAN's do in TaSe₂, though a real gap may also be wider."]}, "run_times": {"this_property": ["Our DFT code, r²SCAN+rVV10 single point with Bader charges (16 atoms, 300 k-points, spin-polarised): 5.0 min on 16 vCPUs (Intel Xeon)."]}}